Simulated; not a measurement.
{"property": "how strain changes a point defect's energies", "host": "zinc-blende GaAs", "formula": "GaAs", "defect": "vanadium on a site of Ga", "symbol": "V_Ga", "method": "Plane-wave PAW DFT, in a supercell of 256 sites with one k-point away from Γ, Gaussian smearing of 0.01 eV and no symmetry, at 0 K and without vibrations, dispersion or spin–orbit coupling. Each charge starts from its own lowest site, structure and spin, which a search of many sites, rebonded shapes and random moves had found in r²SCAN and HSE06, without strain. HSE06 relaxed the atoms to 0.005 eV/Å without strain, and to 0.01 at each strain of the series. DD-r²SCAN and r²SCAN each moved the atoms again, without strain. Each method has its own lattice and elastic constants, and its cutoff's middle is 390 eV in HSE06, 450 eV in DD-r²SCAN and 450 eV in r²SCAN. DD-r²SCAN is a dielectric-dependent global hybrid on r²SCAN, whose 8.6% of exact exchange is the inverse of r²SCAN's optical permittivity. G₀W₀ gives only the slope of the host's gap, on r²SCAN's orbitals and lattice and among 6×6×6 k-points, and warned that its gap or screening isn't converged. Each relaxed cell was searched for lower electronic states, with an open shell's net spin held. A strained one starts from the unstrained structure and magnetic order, so another form may come lower under strain. Dipoles come from the stress less the perfect supercell's, averaged over the defect's own symmetry. Charged formation energies have Kumagai and Oba's correction, with r²SCAN's static permittivity and its slope in the strain. Their dipoles take the band edge's own slope, in place of the program's estimated offset.", "known_error": "Against measurements, and as a share of their mean size, HSE06 missed the volumes of 12 dopants in Si, Ge, GaAs and diamond by 20% on average, the pressure shifts of 16 levels in Si, Ge, GaAs and InP by 19%, and the traceless dipoles of 6 defects in Si and diamond by 26%, with every clear sign right. Most of those levels' shifts are largely the band's own. No other host was checked, and so no oxide or nitride.", "definitions": "Strain and stress are positive in tension. The conventional cell's a lies along x and its b in the plane of x and y, and tensors are listed as xx, yy, zz, yz, xz and xy. The elastic dipole is minus the formation energy's slope in the strain, with the atoms' chemical potentials fixed. The relaxation volume is that energy's slope in the pressure, where 1 Å³ is 6.24 meV/GPa. It's the crystal's change of volume at a fixed number of sites. An atom's listed neighbours are only its nearest, and may leave out bonds that are over about a tenth longer. A charged defect's values depend on where its electrons go, and have the Fermi level tied to the valence band's top unless they name the conduction band. Where a strain splits either edge, dipoles and slopes take its mean, while the series takes the highest valence state and the lowest conduction one. Under biaxial strain the crystal is a film on the named plane with a free face, and under uniaxial stress a bar along the named direction with free sides, both by linear elasticity. Slopes are for the printed orientation under each equivalent plane or direction. The series takes at each sign the one that lowers the energy most, as if the defect could turn. Each charge is oriented and turned by itself, so the difference of two charges' printed slopes needn't be a level's.", "notes": [], "host_crystal": {"space_group": "F-43m", "a_b_c_Å": {"HSE06": [5.684, 5.684, 5.684], "DD-r²SCAN": [5.658, 5.658, 5.658], "r²SCAN": [5.668, 5.668, 5.668]}, "volume_per_atom_Å3": {"HSE06": 22.95, "DD-r²SCAN": 22.64, "r²SCAN": 22.76}, "bulk_modulus_GPa": {"HSE06": 72, "DD-r²SCAN": 75, "r²SCAN": 72}, "elastic_constants_in_HSE06_GPa": {"C11": 117, "C12": 50, "C44": 60}, "band_gap_eV": {"HSE06": 1.28, "DD-r²SCAN": 1.4, "r²SCAN": 0.96}, "gap_under_pressure_meV_per_GPa": {"HSE06": 117.0, "DD-r²SCAN": 113.9, "r²SCAN": 110.7, "G₀W₀": 123.9}, "dipole_to_add_per_unit_charge_for_the_conduction_band_in_HSE06_eV": [8.4, 8.4, 8.4, 0.0, 0.0, 0.0]}, "states": [{"charge": 0, "net_spin_μB": 2, "structure_in_HSE06": {"point_group_within_0.04_Å": "-43m", "in_words": "One V has 4 As at 2.48 Å, and lies on a site of Ga, which in the perfect crystal has 4 neighbours at a mean 2.46 Å. The largest moments, in μB, are 2.05 on V.", "nearest_atoms_Å": ["V 0.00 0.00 0.00", "As -1.43 -1.43 -1.43", "As 1.43 1.43 -1.43", "As 1.43 -1.43 1.43", "As -1.43 1.43 1.43"]}, "Bader_charges_and_volumes_in_HSE06": "V +1.27 e and 13.8 Å³; the perfect host's As -0.82 e and 29.4 Å³; the perfect host's Ga +0.82 e and 16.5 Å³", "elastic_dipole_eV": {"HSE06": [1.0, 1.0, 1.0, 0.0, 0.0, 0.0], "DD-r²SCAN": [1.1, 1.1, 1.1, 0.0, 0.0, 0.0], "r²SCAN": [0.8, 0.8, 0.8, 0.0, 0.0, 0.0]}, "relaxation_volume_Å3": {"HSE06": 2.1, "DD-r²SCAN": 2.3, "r²SCAN": 1.8}, "slopes_of_the_formation_energy": {"meV_per_%_of_biaxial_strain": {"(0 0 1), (0 1 0), (1 0 0)": {"HSE06": -11, "DD-r²SCAN": -12, "r²SCAN": -10}}, "meV_per_%_of_strain_under_uniaxial_stress": {"[1 1 0], [1 -1 0], [1 0 -1], [0 1 1], [0 1 -1], [1 0 1]": {"HSE06": -5, "DD-r²SCAN": -6, "r²SCAN": -5}}}}, {"charge": -1, "net_spin_μB": 3, "structure_in_HSE06": {"point_group_within_0.04_Å": "3m", "in_words": "One V has 4 As at 2.51 to 2.52 Å, and lies 0.16 Å from a site of Ga, which in the perfect crystal has 4 neighbours at a mean 2.46 Å. The largest moments, in μB, are 2.61 on V.", "nearest_atoms_Å": ["V 0.00 0.00 0.00", "As -1.45 -1.44 -1.45", "As 1.53 1.53 -1.29", "As 1.53 -1.28 1.53", "As -1.29 1.53 1.53"]}, "Bader_charges_and_volumes_in_HSE06": "V +1.12 e and 15.1 Å³", "elastic_dipole_eV": {"HSE06": [2.1, 2.1, 2.1, 1.3, 1.3, 1.3], "DD-r²SCAN": [2.2, 2.2, 2.2, 1.3, 1.3, 1.3], "r²SCAN": [1.8, 1.8, 1.8, 1.3, 1.3, 1.3]}, "relaxation_volume_Å3": {"HSE06": 4.7, "DD-r²SCAN": 4.7, "r²SCAN": 3.9}, "relaxation_volume_with_the_Fermi_level_at_the_conduction_band_Å3": {"HSE06": -14.0, "DD-r²SCAN": -13.5, "r²SCAN": -13.9}, "slopes_of_the_formation_energy": {"meV_per_%_of_biaxial_strain": {"(0 0 1), (0 1 0), (1 0 0)": {"HSE06": -25, "DD-r²SCAN": -25, "r²SCAN": -20}}, "meV_per_%_of_strain_under_uniaxial_stress": {"[1 1 0], [0 1 1], [1 0 1]": {"HSE06": -25, "DD-r²SCAN": -26, "r²SCAN": -23}, "[1 -1 0], [1 0 -1], [0 1 -1]": {"HSE06": 1, "DD-r²SCAN": 1, "r²SCAN": 3}}}}], "levels": [{"transition": "(0/-1)", "notes": ["In r²SCAN it lies outside the gap."], "above_the_valence_band_eV": {"HSE06": 1.2, "DD-r²SCAN": 1.27, "r²SCAN": 1.16}, "growth_of_its_distance_from_the_valence_band_meV_per_GPa": {"HSE06": 16, "DD-r²SCAN": 15, "r²SCAN": 13}, "growth_of_its_distance_from_the_conduction_band_meV_per_GPa": {"HSE06": 101, "DD-r²SCAN": 99, "r²SCAN": 98}}], "agreement_of_the_methods": "Each of the defect's volumes and slopes has 3 methods. Of the 8 that aren't close to zero, they agree on every sign, and their range is a median 19% of the largest size. They agree on the order of the charges' volumes.", "series_in_HSE06": {"hydrostatic_pressure": {"volume_change_%": [-1.5, 0.0, 1.5], "pressure_GPa": [1.12, 0.0, -1.04], "band_gap_eV": [1.413, 1.285, 1.158], "charge_0": {"change_in_formation_energy_meV": [15, 0, -14], "mean_distance_from_V_to_its_4_nearest_As_Å": [2.464, 2.476, 2.489]}, "charge_-1": {"change_in_formation_energy_meV": [32, 0, -33], "mean_distance_from_V_to_its_4_nearest_As_Å": [2.5, 2.514, 2.527]}, "(0/-1)_above_the_valence_band_eV": [1.222, 1.205, 1.185], "notes": ["At +1.5%, (0/-1) lies in the conduction band, so the charge -1 isn't stable in the gap there, though the supercell holds it."]}, "biaxial_strain_on_(0 0 1)_unless_another_is_named": {"strain_%": [-2.0, -1.0, 0.0, 1.0, 2.0], "stress_GPa": [-2.67, -1.29, 0.0, 1.2, 2.32], "volume_change_per_unit_strain": 1.15, "band_gap_eV": [1.392, 1.342, 1.285, 1.114, 0.947], "rise_of_the_valence_top_beyond_its_mean_slope_meV": [82, 39, 0, 72, 141], "what_spin–orbit_coupling_would_add_to_that_rise_meV": [1, 1, 0, -29, -48], "charge_0": {"change_in_formation_energy_meV": [11, 8, 0, -13, -30], "mean_distance_from_V_to_its_4_nearest_As_Å": [2.458, 2.467, 2.476, 2.485, 2.495]}, "charge_-1": {"change_in_formation_energy_meV": [-71, -25, 0, -118, -242], "mean_distance_from_V_to_its_4_nearest_As_Å": [2.492, 2.503, 2.514, 2.522, 2.532]}, "(0/-1)_above_the_valence_band_eV": [1.123, 1.171, 1.205, 1.1, 0.993], "notes": ["At +2%, (0/-1) lies in the conduction band, so the charge -1 isn't stable in the gap there, though the supercell holds it."]}, "uniaxial_stress_along_[1 1 0]_unless_another_is_named": {"strain_%": [-1.0, 0.0, 1.0], "stress_GPa": [-1.25, 0.0, 1.19], "volume_change_per_unit_strain": 0.56, "band_gap_eV": [1.27, 1.285, 1.2], "rise_of_the_valence_top_beyond_its_mean_slope_meV": [59, 0, 34], "what_spin–orbit_coupling_would_add_to_that_rise_meV": [-24, 0, -7], "charge_0": {"change_in_formation_energy_meV": [4, 0, -7], "mean_distance_from_V_to_its_4_nearest_As_Å": [2.472, 2.476, 2.481]}, "charge_-1": {"direction": ["[1 -1 0]", null, "[1 1 0]"], "change_in_formation_energy_meV": [-62, 0, -78], "mean_distance_from_V_to_its_4_nearest_As_Å": [2.508, 2.514, 2.517]}, "(0/-1)_above_the_valence_band_eV": [1.139, 1.205, 1.134]}}, "run_times": ["HSE06 relaxation and search for lower states of the perfect supercell, in the DFT code (256 atoms): 90 s on one H200.", "HSE06 relaxation and search for lower states, in the DFT code, 2 runs (256 atoms): 104 to 161 s each on one H100.", "HSE06 relaxations and searches for lower states under strain of the perfect supercell, in the DFT code, 4 runs (256 atoms): 169 to 311 s each on one H200.", "HSE06 relaxations and searches for lower states under strain, in the DFT code, 2 runs (256 atoms): 748 to 1,399 s each on one H100.", "DD-r²SCAN relaxation and search for lower states of the perfect supercell, in the DFT code (256 atoms): 122 s on one H200.", "DD-r²SCAN relaxation and search for lower states, in the DFT code, 2 runs (256 atoms): 115 to 183 s each on one H100.", "r²SCAN relaxation and search for lower states of the perfect supercell, in the DFT code (256 atoms): 281 s on 32 vCPUs (AMD EPYC).", "r²SCAN relaxation and search for lower states, in the DFT code, 2 runs (256 atoms): 942 to 1,248 s each on 32 vCPUs (AMD EPYC 9755)."]}